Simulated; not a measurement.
{"series": "Adsorption of CO2 on metals with adsorbed O", "what_changes": "the metal, with its usual cover of O", "about": "These values are gathered from the members' own records, and the series may have further members that aren't given here. A pair of members is compared in the methods that have both. The methods disagree on it if two put it in opposite orders, each by more than any stated margin, and it's otherwise too close to tell if one is within that margin. Signs are counted likewise. A percentage is null where the mean size is within the margin. Agreement between methods doesn't show that they're right.", "quantities": [{"quantity": "adsorption energy, in eV", "methods_and_checks": ["Plane-wave PAW DFT, with one adsorbate in a periodic slab's cell. A learned potential proposed the poses, r²SCAN+rVV10 relaxed the best, and the other functionals took its lowest structure, which they relaxed again on metals and left as it was elsewhere, so another form may be lower in them. Each value is for the lowest structure found in which the adsorbate stays whole, counted from the clean slab and the free adsorbate, and is negative for binding. A member that reacted in every start, or in effect in its lowest structure, is missing. Reactions weren't searched for and no barrier was calculated, so a member with no remark on a lower product may be only metastable too. Members can also differ in their cell, as each one's coverage shows, and unlike surfaces in their slab's thickness and in how fully they're ended."], "members": [{"member": "Mo(110), with half a layer of O in threefold hollows (2×1)", "note": "0.9 per nm²; C bonded to the surface's Mo at 2.09 Å; its class is unchecked against measurements", "r²SCAN+rVV10": -0.56, "rev-vdW-DF2": -0.37}, {"member": "Ru(0001), with a quarter layer of O in hcp hollows (2×2)", "note": "1.0 per nm²; O bonded to the surface's Ru at 2.40 Å; its class is unchecked against measurements", "r²SCAN+rVV10": -0.47, "rev-vdW-DF2": -0.31, "vdW-DF2": -0.27}, {"member": "W(110), with half a layer of O in threefold hollows (2×1)", "note": "0.9 per nm²; O bonded to the surface's W at 2.07 Å; its class is unchecked against measurements; its own record has a doubt", "r²SCAN+rVV10": -0.7}, {"member": "Ir(111), with a quarter layer of O in fcc hollows (2×2)", "note": "1.0 per nm²; O partly bonded to the surface's Ir at 2.65 Å; its class is unchecked against measurements", "r²SCAN+rVV10": -0.35, "rev-vdW-DF2": -0.22, "vdW-DF2": -0.22}], "agreement": {"margin": 0.05, "all methods": {"on_each_member's_sign": {"agree": 3, "disagree": 0}, "on_each_pair's_order": {"agree": 2, "disagree": 0, "too_close_to_tell": 1}}, "rev-vdW-DF2 against r²SCAN+rVV10": {"on_each_member's_sign": {"agree": 3, "disagree": 0}, "on_each_pair's_order": {"agree": 3, "disagree": 0}, "mean_difference": 0.16, "mean_absolute_difference_as_percent_of_the_mean_size": 34.8, "mean_absolute_difference_in_changes_between_members_as_percent_of_their_mean_size": 28.6}, "vdW-DF2 against r²SCAN+rVV10": {"on_each_member's_sign": {"agree": 2, "disagree": 0}, "on_each_pair's_order": {"agree": 0, "disagree": 0, "too_close_to_tell": 1}, "mean_difference": 0.165, "mean_absolute_difference_as_percent_of_the_mean_size": 40.2, "mean_absolute_difference_in_changes_between_members_as_percent_of_their_mean_size": 58.3}}}]}